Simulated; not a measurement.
{"material": "P4₂/mnm Ti₂N(110) on Fm-3m GeTe(111)", "family": "metals on semiconductors and insulators", "design": {"substrate": "GeTe Fm-3m", "film": "Ti2N", "fit": 1}, "method": "One abrupt interface between two stoichiometric slabs in vacuum, at 0 K, with the film strained to the substrate. Indices are on the axes of each space group's standard setting. Each crystal was relaxed beforehand in r²SCAN+rVV10 in VASP. The learned potential PET-MAD ranked its faces and endings, and with D3 chose the arrangement, and but for magnetic metals and some other magnets set the film's thinning and inner displacements and each slab's far face, which DFT holds as they are. r²SCAN+rVV10 in our DFT code (PAW, 480 eV, dipole correction) relaxed up to 6 Å on each side of the interface, and the same atoms of each slab alone, for up to three pairs of endings. The values are those of the pair with the highest work of separation less the cost of its two cuts, which is the potential's less what the bare slabs gain in DFT. Band edges are those of the unstrained bulk crystals in HSE06, plus any spin–orbit shift from r²SCAN in VASP, lined up by the atoms' potentials in each slab's middle, and followed to the interface along any field there.", "check_against_measurements": {"summary": "The barriers were compared with published measurements on 249 pairs, whatever face was measured and with a pair's two barriers related by its measured gap, and were 0.45 eV off for electrons and 0.53 for holes (root mean square), with the largest misses on wide gaps. Their differences between two substrates under one metal beat predicting none, though for electrons only narrowly without the gaps of over 5 eV, but those between two metals on one substrate didn't: they were 0.44 eV off against 0.38, though 70% of those measured at 0.2 eV or more had the right sign. The works were compared with those of 62 pairs, mostly from liquid drops on ceramics or glass and then raised by 28% (the median by which the solid metals' calculated surface energies exceed their liquids' measured surface tensions), and were 0.76 J/m² too high on average, most of all on nitrides, SiC and diamond, and their differences were worse than predicting none (1.04 against 0.54 J/m²). The dipole is unchecked. Where two metals' barriers were calculated to differ by 0.65 eV or more, the measured difference was typically a third of that, so a ranking of metals is the calculation's, and may not hold in real contacts. The 25 electron barriers that were calculated at 0.6 eV or less, with 1.5 eV or more for holes, were 0.5 eV too low on average. About a fifth of the library was added after this comparison: most of its magnets, ordered alloys and semimetals, every crystal of over 24 atoms, and those with Pr, Nd or a noble gas. Eleven electron barriers with those metals, seven of them Cr's, were then 0.77 eV off, or 0.43 without Cr on BN, which was 2.2 eV too low. Three more were stopped unfinished.", "properties": {"electron barrier": {"bar": "missed, with an error in a change of substrate of 0.63 eV, against a bar of 0.40 and 1.31 for predicting no change", "least_change_taken_as_resolved": "0.65 eV"}, "hole barrier": {"bar": "missed, with an error in a change of substrate of 0.80 eV, against a bar of 0.40 and 1.71 for predicting no change", "least_change_taken_as_resolved": "0.8 eV"}}, "failed": {"a barrier's change between two metals on one substrate": "an error of 0.44 eV, against a bar of 0.40 and 0.38 for predicting no change", "work of separation": "an error in a change of 1.04 J/m², against a bar of 0.45 and 0.54 for predicting no change"}}, "known_limit": "Against measurements of liquid metals on crystals with a gap, this method's works of separation did worse than predicting no change. They are those of ideal, clean faces, and can be many times the measured ones, above all on diamond, SiC and nitrides. Our DFT code often warns that a k-mesh, which is shifted off Γ, lacks the crystal's symmetry. For 107 bulk crystals with that warning, the HSE06 gaps were within 0.1 eV of VASP's. Its effect on the slabs is untested.", "warnings": ["Spin–orbit coupling may close or invert GeTe's gap, which these edges don't allow for, so they may be out by a few tenths of an eV.", "Nothing tests how far the two crystals would react in time, or whether this interface could be grown. Other faces, endings or oxygen contents can give very different values."], "caution": "Some of these results are doubtful; see the notes after them.", "substrate": {"formula": "GeTe", "space_group": "Fm-3m", "lattice_lengths_A": [5.945, 5.945, 5.945], "face": "(111)", "cells_in_the_ending": 2, "outer_planes_before_relaxing": "Ge, Te₂ at 1.7 Å", "on_the_relaxed_bare_face": "each element's outermost atom lies at a depth of 0.0 Å for Ge and 1.3 Å for Te", "hse06_gap_eV": 0.28, "r2scan_rvv10_gap_without_spin_orbit_coupling_eV": 0.12, "spin_orbit_coupling_included": true, "bare_ionisation_energy_eV": 4.44, "bare_electron_affinity_eV": 4.16}, "film": {"formula": "Ti2N", "space_group": "P4_2/mnm", "lattice_lengths_A": [4.933, 4.933, 3.024], "face": "(110)", "cells_in_the_ending": 1, "outer_planes_before_relaxing": "Ti, Ti at 0.7 Å, Ti₂N₂ at 2.1 Å", "on_the_relaxed_bare_face": "each element's outermost atom lies at a depth of 0.0 Å for Ti and 1.7 Å for N", "note": "The lattice lengths are the unstrained crystal's, and the bare levels the strained film's.", "bare_work_function_eV": 3.23}, "fit": "4 cells of Ti₂N(110) on 6 of GeTe(111), with [1-10] along [1-21], in 91.8 Å² and 180 atoms; the film is strained by +4.4% and +4.3% in the plane and −1.9% along its normal", "values": {"electron_barrier_eV": -0.06, "hole_barrier_eV": 0.34, "work_of_separation_J_per_m2": 3.24, "shortest_distance_across_A": 2.51, "interface_dipole_eV": -0.87}, "standard_errors": {"electron_barrier_eV": 0.2, "hole_barrier_eV": 0.2, "interface_dipole_eV": 0.2}, "definitions": {"electron_barrier_eV": "The substrate's conduction edge less the Fermi level.", "hole_barrier_eV": "The Fermi level less the substrate's valence edge.", "work_of_separation_J_per_m2": "The energy to part the interface into two relaxed slabs, with the film still strained.", "shortest_distance_across_A": "The shortest distance between an atom of the substrate and one of the film.", "interface_dipole_eV": "How far joining raises the film's levels against the substrate's, from where a common vacuum level puts them.", "standard_errors": "Rough allowances for tied endings, a field in a slab, charge in r²SCAN's bands or a semimetal's gap on the k-mesh. They aren't statistical, and leave out the method's own error."}, "search": ["the learned potential PET-MAD, with D3's dispersion, relaxed 30 placings of 3 pairs of endings, and has a work of separation of 3.69 J/m² for this one", "GeTe(111) is made neutral by a partly filled outer plane, and ends, before relaxing and in 2 cells of its face, in Ge, Te₂ at 1.7 Å", "Ti₂N ends, before relaxing and in one cell of its face, in Ti, Ti at 0.7 Å, Ti₂N₂ at 2.1 Å"], "other_endings": ["in the same DFT with Ti₂N ending in Ti, Ti₂N₂ at 1.4 Å, Ti at 2.8 Å, which ranks 0.75 J/m² behind: electron barrier −0.02 eV, hole barrier 0.30 eV, dipole −0.49 eV and work of separation 2.39 J/m², with a bare work function of 3.65 eV for Ti₂N and N–Ge nearest across (its joined cell's furthest atom, of Ge, moved 1.97 Å; less sure, for charge in r²SCAN's own bands, a negative barrier and a rearranged joined cell)"], "bonding": "shortest distance across 2.51 Å (Ti–Ge, the film's atom first); contacts within 1.17 times their covalent radii and 0.7 Å of both atoms' shortest: Ti–Ge 17.4 per nm² at 2.51–3.09 Å, Ti–Te 22.9 per nm² at 2.65–3.13 Å", "structure": {"cell_A": [[0.0, 7.281, 0.0], [-12.611, 0.0, 0.0], [0.0, 0.0, 50.4]], "symbols": "Ge Te Te Ge Ge Te Te Ge Ge Te Te Ge Ge Te Te Ge Ge Te Te Ge Ge Te Te Ge Ge Te Te Ge Ge Te Te Ge Ge Te Te Ge Ge Te Te Ge Ge Te Te Ge Ge Te Te Ge Ge Te Te Ge Ge Te Te Ge Ge Te Te Ge Ge Te Te Ge Ge Te Te Ge Ge Te Te Ge Ge Te Te Ge Ge Te Te Ge Ge Te Te Ge Ti Ti N N Ti Ti Ti Ti N N Ti Ti Ti Ti N N Ti Ti Ti Ti N N Ti Ti Ti Ti N N Ti Ti Ti Ti N N Ti Ti Ti Ti N N Ti Ti Ti Ti N N Ti Ti Ti Ti N N Ti Ti Ti Ti N N Ti Ti Ti Ti N N Ti Ti Ti Ti N N Ti Ti Ti Ti N N Ti Ti Ti Ti N N Ti Ti Ti Ti N N Ti Ti Ti Ti N N Ti Ti", "substrate_atoms": 84, "positions_from_the_learned_potential_A": [[-6.29, 6.06, 6.77], [-8.39, 4.82, 8.14], [-6.3, 1.15, 8.16], [-8.4, 0.04, 9.7], [-6.3, 3.71, 10.21], [-6.3, 6.01, 11.76], [-8.4, 2.41, 11.68], [-6.31, 1.21, 13.45], [-4.2, 4.85, 13.45], [-8.41, 7.28, 15.16], [-6.31, 3.64, 15.16], [-8.41, 2.43, 16.88], [-6.31, 6.07, 16.88], [-6.31, 1.21, 18.59], [-4.2, 4.85, 18.59], [-6.31, 3.64, 20.31], [-8.41, 7.28, 20.31], [-8.41, 2.43, 22.03], [-6.31, 6.07, 22.03], [-8.41, 4.85, 23.74], [-6.31, 1.21, 23.74], [-6.24, 3.55, 25.44], [-8.55, 7.26, 25.45], [-6.31, 6.16, 27.13], [-8.73, 2.06, 28.64], [-8.64, 6.53, 29.91], [-5.98, 1.13, 28.85], [-6.1, 3.58, 30.86], [-2.09, 6.06, 6.77], [-4.19, 4.82, 8.14], [-2.1, 1.15, 8.16], [-4.2, 0.04, 9.7], [-2.1, 3.71, 10.21], [-2.1, 6.01, 11.76], [-4.2, 2.41, 11.68], [-2.1, 1.21, 13.45], [-0.0, 4.85, 13.45], [-4.2, 7.28, 15.16], [-2.1, 3.64, 15.16], [-4.2, 2.43, 16.88], [-2.1, 6.07, 16.88], [-2.1, 1.21, 18.59], [-0.0, 4.85, 18.59], [-2.1, 3.64, 20.31], [-4.2, 7.28, 20.31], [-4.2, 2.43, 22.03], [-2.1, 6.07, 22.03], [-4.2, 4.85, 23.74], [-2.1, 1.21, 23.74], [-2.0, 3.72, 25.52], [-4.2, 7.15, 25.51], [-2.3, 5.97, 27.19], [-4.3, 2.56, 27.12], [-4.42, 4.82, 28.65], [-2.75, 7.08, 30.45], [-2.65, 3.47, 30.73], [-10.49, 6.06, 6.77], [-12.6, 4.82, 8.14], [-10.5, 1.15, 8.16], [-12.6, 0.04, 9.7], [-10.5, 3.71, 10.21], [-10.51, 6.01, 11.76], [-12.61, 2.41, 11.68], [-10.51, 1.21, 13.45], [-8.41, 4.85, 13.45], [0.0, 7.28, 15.16], [-10.51, 3.64, 15.16], [0.0, 2.43, 16.88], [-10.51, 6.07, 16.88], [-10.51, 1.21, 18.59], [-8.41, 4.85, 18.59], [-10.51, 3.64, 20.31], [0.0, 7.28, 20.31], [0.0, 2.43, 22.03], [-10.51, 6.07, 22.03], [0.0, 4.85, 23.74], [-10.51, 1.21, 23.74], [-10.57, 3.71, 25.64], [-12.57, 0.1, 25.54], [-10.52, 6.14, 27.03], [-12.61, 2.48, 27.05], [-11.77, 3.4, 30.3], [-12.05, 6.97, 30.26], [-8.58, 3.42, 30.69], [-2.55, 3.85, 43.43], [-2.56, 6.73, 43.43], [-0.98, 5.28, 43.63], [-2.56, 1.65, 43.43], [-0.98, 1.65, 42.29], [-0.98, 5.29, 41.52], [-2.56, 0.16, 40.16], [-2.56, 3.15, 40.16], [-0.98, 1.65, 40.21], [-2.56, 5.29, 40.13], [-0.98, 5.29, 38.8], [-0.98, 1.65, 38.15], [-2.56, 3.8, 36.76], [-2.56, 6.79, 36.76], [-0.98, 5.29, 36.76], [-2.56, 1.66, 36.76], [-0.97, 1.64, 35.37], [-0.96, 5.28, 34.7], [-2.59, 0.14, 33.39], [-2.58, 3.11, 33.42], [-0.98, 1.62, 33.35], [-2.57, 5.27, 33.3], [-1.03, 5.22, 31.89], [-1.0, 1.68, 31.36], [-5.71, 3.85, 43.43], [-5.71, 6.73, 43.43], [-4.13, 5.28, 43.63], [-5.71, 1.65, 43.43], [-4.13, 1.65, 42.29], [-4.13, 5.29, 41.52], [-5.71, 0.16, 40.16], [-5.71, 3.15, 40.16], [-4.13, 1.65, 40.21], [-5.71, 5.29, 40.13], [-4.13, 5.29, 38.8], [-4.13, 1.65, 38.15], [-5.71, 3.8, 36.76], [-5.71, 6.79, 36.76], [-4.13, 5.29, 36.76], [-5.71, 1.66, 36.76], [-4.12, 1.66, 35.41], [-4.12, 5.28, 34.73], [-5.71, 0.15, 33.53], [-5.75, 3.12, 33.45], [-4.16, 1.64, 33.39], [-5.71, 5.32, 33.38], [-4.21, 5.22, 31.93], [-4.37, 1.7, 31.39], [-8.86, 3.85, 43.43], [-8.86, 6.73, 43.43], [-7.29, 5.28, 43.63], [-8.86, 1.65, 43.43], [-7.29, 1.65, 42.29], [-7.29, 5.29, 41.52], [-8.86, 0.16, 40.16], [-8.86, 3.15, 40.16], [-7.29, 1.65, 40.21], [-8.86, 5.29, 40.13], [-7.29, 5.29, 38.8], [-7.29, 1.65, 38.15], [-8.86, 3.8, 36.76], [-8.86, 6.79, 36.76], [-7.29, 5.29, 36.76], [-8.86, 1.66, 36.76], [-7.29, 1.7, 35.44], [-7.29, 5.23, 34.76], [-8.85, 0.15, 33.56], [-8.82, 3.1, 33.34], [-7.28, 1.6, 33.44], [-8.86, 5.31, 33.35], [-7.29, 5.46, 32.06], [-7.25, 1.2, 31.45], [-12.01, 3.85, 43.43], [-12.01, 6.73, 43.43], [-10.44, 5.28, 43.63], [-12.01, 1.65, 43.43], [-10.44, 1.65, 42.29], [-10.44, 5.29, 41.52], [-12.01, 0.16, 40.16], [-12.01, 3.15, 40.16], [-10.44, 1.65, 40.21], [-12.01, 5.29, 40.13], [-10.44, 5.29, 38.8], [-10.44, 1.65, 38.15], [-12.01, 3.8, 36.76], [-12.01, 6.79, 36.76], [-10.44, 5.29, 36.76], [-12.01, 1.66, 36.76], [-10.45, 1.69, 35.39], [-10.46, 5.23, 34.71], [-12.0, 0.12, 33.36], [-11.97, 3.11, 33.32], [-10.41, 1.62, 33.35], [-12.01, 5.26, 33.25], [-10.34, 5.3, 31.91], [-10.18, 1.32, 31.36]], "relaxed_positions_A": [[-6.29, 6.06, 6.77], [-8.39, 4.82, 8.14], [-6.3, 1.15, 8.16], [-8.4, 0.04, 9.7], [-6.3, 3.71, 10.21], [-6.3, 6.01, 11.76], [-8.4, 2.41, 11.68], [-6.31, 1.21, 13.45], [-4.2, 4.85, 13.45], [-8.41, 7.28, 15.16], [-6.31, 3.64, 15.16], [-8.41, 2.43, 16.88], [-6.31, 6.07, 16.88], [-6.31, 1.21, 18.59], [-4.2, 4.85, 18.59], [-6.31, 3.64, 20.31], [-8.41, 7.28, 20.31], [-8.41, 2.43, 22.03], [-6.31, 6.07, 22.03], [-8.41, 4.85, 23.74], [-6.31, 1.21, 23.74], [-6.25, 3.55, 25.39], [-8.51, 7.25, 25.4], [-6.29, 6.23, 27.12], [-8.82, 2.12, 28.67], [-8.65, 6.58, 29.99], [-6.04, 1.17, 28.8], [-6.03, 3.56, 30.91], [-2.09, 6.06, 6.77], [-4.19, 4.82, 8.14], [-2.1, 1.15, 8.16], [-4.2, 0.04, 9.7], [-2.1, 3.71, 10.21], [-2.1, 6.01, 11.76], [-4.2, 2.41, 11.68], [-2.1, 1.21, 13.45], [0.0, 4.85, 13.45], [-4.2, 7.28, 15.16], [-2.1, 3.64, 15.16], [-4.2, 2.43, 16.88], [-2.1, 6.07, 16.88], [-2.1, 1.21, 18.59], [0.0, 4.85, 18.59], [-2.1, 3.64, 20.31], [-4.2, 7.28, 20.31], [-4.2, 2.43, 22.03], [-2.1, 6.07, 22.03], [-4.2, 4.85, 23.74], [-2.1, 1.21, 23.74], [-1.99, 3.72, 25.53], [-4.19, 7.18, 25.45], [-2.36, 5.99, 27.21], [-4.34, 2.58, 27.14], [-4.46, 4.85, 28.62], [-2.74, 7.07, 30.43], [-2.68, 3.49, 30.73], [-10.49, 6.06, 6.77], [-12.6, 4.82, 8.14], [-10.5, 1.15, 8.16], [-12.6, 0.04, 9.7], [-10.5, 3.71, 10.21], [-10.51, 6.01, 11.76], [-12.61, 2.41, 11.68], [-10.51, 1.21, 13.45], [-8.41, 4.85, 13.45], [0.0, 7.28, 15.16], [-10.51, 3.64, 15.16], [0.0, 2.43, 16.88], [-10.51, 6.07, 16.88], [-10.51, 1.21, 18.59], [-8.41, 4.85, 18.59], [-10.51, 3.64, 20.31], [0.0, 7.28, 20.31], [0.0, 2.43, 22.03], [-10.51, 6.07, 22.03], [0.0, 4.85, 23.74], [-10.51, 1.21, 23.74], [-10.56, 3.72, 25.62], [-12.57, 0.1, 25.5], [-10.5, 6.17, 27.01], [-12.58, 2.5, 27.05], [-11.79, 3.44, 30.26], [-12.04, 7.01, 30.27], [-8.54, 3.47, 30.7], [-2.55, 3.83, 43.45], [-2.55, 6.7, 43.45], [-0.98, 5.26, 43.65], [-2.55, 1.62, 43.45], [-0.98, 1.62, 42.31], [-0.98, 5.27, 41.54], [-2.55, 0.13, 40.18], [-2.55, 3.12, 40.18], [-0.98, 1.63, 40.23], [-2.55, 5.27, 40.15], [-0.98, 5.27, 38.82], [-0.98, 1.63, 38.16], [-2.55, 3.78, 36.78], [-2.55, 6.76, 36.78], [-0.98, 5.27, 36.78], [-2.55, 1.63, 36.78], [-0.98, 1.63, 35.37], [-0.96, 5.26, 34.71], [-2.59, 0.15, 33.37], [-2.58, 3.09, 33.42], [-0.98, 1.63, 33.34], [-2.56, 5.26, 33.34], [-1.05, 5.21, 31.93], [-1.03, 1.71, 31.36], [-5.7, 3.83, 43.45], [-5.7, 6.7, 43.45], [-4.13, 5.26, 43.65], [-5.7, 1.62, 43.45], [-4.13, 1.62, 42.31], [-4.13, 5.27, 41.54], [-5.7, 0.13, 40.18], [-5.7, 3.12, 40.18], [-4.13, 1.63, 40.23], [-5.7, 5.27, 40.15], [-4.13, 5.27, 38.82], [-4.13, 1.63, 38.16], [-5.7, 3.78, 36.78], [-5.7, 6.76, 36.78], [-4.13, 5.27, 36.78], [-5.7, 1.63, 36.78], [-4.11, 1.61, 35.42], [-4.11, 5.29, 34.75], [-5.71, 0.14, 33.51], [-5.73, 3.09, 33.51], [-4.16, 1.63, 33.39], [-5.7, 5.31, 33.43], [-4.22, 5.24, 31.97], [-4.36, 1.66, 31.39], [-8.86, 3.83, 43.45], [-8.86, 6.7, 43.45], [-7.28, 5.26, 43.65], [-8.86, 1.62, 43.45], [-7.28, 1.62, 42.31], [-7.28, 5.27, 41.54], [-8.86, 0.13, 40.18], [-8.86, 3.12, 40.18], [-7.28, 1.63, 40.23], [-8.86, 5.27, 40.15], [-7.28, 5.27, 38.82], [-7.28, 1.63, 38.16], [-8.86, 3.78, 36.78], [-8.86, 6.76, 36.78], [-7.28, 5.27, 36.78], [-8.86, 1.63, 36.78], [-7.29, 1.65, 35.44], [-7.3, 5.23, 34.78], [-8.85, 0.14, 33.51], [-8.8, 3.08, 33.37], [-7.27, 1.6, 33.43], [-8.86, 5.29, 33.37], [-7.24, 5.42, 32.11], [-7.21, 1.21, 31.43], [-12.01, 3.83, 43.45], [-12.01, 6.7, 43.45], [-10.43, 5.26, 43.65], [-12.01, 1.62, 43.45], [-10.43, 1.62, 42.31], [-10.43, 5.27, 41.54], [-12.01, 0.13, 40.18], [-12.01, 3.12, 40.18], [-10.43, 1.63, 40.23], [-12.01, 5.27, 40.15], [-10.43, 5.27, 38.82], [-10.43, 1.63, 38.16], [-12.01, 3.78, 36.78], [-12.01, 6.76, 36.78], [-10.43, 5.27, 36.78], [-12.01, 1.63, 36.78], [-10.44, 1.65, 35.38], [-10.45, 5.22, 34.72], [-12.0, 0.12, 33.32], [-11.97, 3.08, 33.3], [-10.41, 1.6, 33.34], [-12.01, 5.23, 33.28], [-10.35, 5.28, 31.94], [-10.18, 1.41, 31.35]], "largest_force_eV_per_A": 0.064}, "notes_on_the_results": {"warnings": ["GeTe's bare levels, and so the dipole, are those of its partly filled plane, and may be far from a real surface's. So may the line-up, where the crystals hardly bond.", "The Fermi level has reached r²SCAN's own conduction band, whose carriers hold it back, so the barriers are less sure. The edges are read just behind the relaxed atoms.", "A negative barrier's size isn't reliable, since the edges were corrected after the charge had settled, and the k-mesh misses the band's extremum. It means that there is little or no barrier, and that the other is about the gap.", "The joined cell has rearranged, moving an atom of Te in GeTe by 2.5 Å, and another search could end elsewhere.", "The crystals have begun to react or mix, and the values include that. These atoms have lost at least half of their shortest bonds to their own crystal, and are bonded to the other: 1 Ge of GeTe (from Te to Ti) and 1 Te of GeTe (from Ge to Ti)."]}, "run_times": ["structure search with the learned potential PET-MAD and D3 (180 atoms): 291 s on 16 vCPUs (AMD EPYC).", "r²SCAN+rVV10 potentials and edges of a bulk crystal in our DFT code (2 atoms): 3 s on 16 vCPUs (AMD EPYC).", "HSE06 band edges of a bulk crystal in our DFT code (2 atoms): 5 s on 16 vCPUs (AMD EPYC).", "r²SCAN+rVV10 relaxation of a slab in our DFT code, 5 runs (84 to 180 atoms): 159 to 1,845 s each on 16 vCPUs (Intel Xeon).", "r²SCAN+rVV10 single point of a slab in our DFT code, 2 runs (180 atoms): 393 to 488 s each on 60 vCPUs (AMD EPYC).", "r²SCAN+rVV10 single point of a slab in our DFT code, 3 runs (84 to 96 atoms): 153 to 251 s each on 16 vCPUs (AMD EPYC, Intel Xeon)."]}